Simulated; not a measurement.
{"reaction": "ZrCl4 + SiHCl3 → Zr(SiCl3)Cl3 + HCl", "what": "Silylation in the gas: the SiCl3 of SiHCl3 takes the place of Cl on Zr, and that leaves with its H.", "about": "One reaction of two uncharged molecules in the gas. The first is a precursor for atomic layer or chemical vapour deposition, a fragment of one or the product of its earlier exchanges, and the other a co-reactant, etchant, by-product or radical that it may meet. Such reactions run where doses overlap, and are only analogues of those on a surface. The reaction was listed by rule, so the same pair may react faster in another way, and its molecules may never have been made. Each is taken as a monomer, though some, such as BH3 and many of Al's, dimerise. Formulas show which atoms are joined, and no multiple bonds.", "method": {"program": "PySCF 2.15.1, in Gaussian basis sets with density fitting. Elements beyond Kr have scalar-relativistic core potentials, and lighter ones no relativity.", "search": "The learned potential OrbMol-v2 searched each molecule's shapes, conformers and spins. It sought the path from random guesses with the bonds half made, and by drawing the free molecules together, and followed each saddle down on both sides. Isomers of one complex are taken to interconvert freely.", "structures": "The lowest few forms of each molecule and the lowest path's saddles were relaxed in ωB97X-D3(BJ), in def2-TZVP with def2-SVP on C and H. So were that path's intermediates, and the reactants' complex and the deepest one where the potential binds them by over 34 kJ/mol, in one whole spin. That functional also gave the harmonic vibrations (by finite differences), the dipoles, the Mayer bond orders and the Hirshfeld charges, whose free atoms are spherical, spin-restricted Hartree–Fock ones.", "energies": "Single points on those structures in def2-TZVPD, with no counterpoise correction. ωB97M-V is the main method, and each molecule has the spin that is lowest in it. Open shells are unrestricted, and so is a singlet saddle, pair's complex or molecule with a partly filled d shell, where ωB97X-D3(BJ) finds that lower. Those states were tested for stability only in that functional, from which the others start. The d⁰ molecules of Cr, Ru and Os were tested too, unless a doubt says otherwise, but are taken as open shells only where all four functionals prefer that by 8 kJ/mol or more, since exact exchange favours it. Other singlet molecules are restricted and untested. r²SCAN has no exact exchange, and usually puts barriers too low. Spin–orbit coupling is left out, but for the levels of free O, OH and halogen atoms, which are from separate first-order PBE0 runs in our DFT code.", "CCSD(T)": "On restricted Hartree–Fock orbitals with a frozen core, in def2-TZVPP, plus MP2's change on going to def2-QZVPP. It isn't extrapolated to a complete basis. Transition metals' outer s and p shells, and the d shells of Ga to Br and In to I, are correlated in these valence bases with no counterpoise correction, which overbinds their saddles and complexes (by up to 26 kJ/mol, or 39%, in a few tests in MP2).", "thermal_terms": "Ideal gases at 1 bar, of rigid rotors with unscaled harmonic vibrations, each in one conformer. The entropy of modes under about 100 cm⁻¹ is damped by Grimme's formula. All the methods share these terms.", "rates": "Transition-state theory from the free reactants over each saddle, with Eckart's tunnelling. That is in series with their meeting, as hard spheres 5 Å across, and with the products' parting, by detailed balance with such a meeting (or for a single product, with its falling apart at kT/h). They're forward rates, in the limit of high pressure, with any complex in a steady state. An error of 10 kJ/mol changes one eightfold at 300 °C. The shared entropies' error can be tenfold too, and isn't in the spread."}, "known_errors": ["Against measurements on small molecules, ωB97M-V missed three of our five marks. Its reaction enthalpies are off by 7 kJ/mol on average (8%) in 27 cases with no transition metal, which passed, and by 20 (24%) in 14 with one, which missed. Its 16 rates of abstraction are off threefold on average, which passed. Its 12 other rates are off twentyfold, and their changes between like cases by 106%, which missed. The worst are its only two of transition metals: Ti(NMe2)4 with NH3 is ten million times too slow, for no known reason, and Fe(CO)4 with H2, which changes spin, 20,000 times too fast. Its 20 activation energies are off by 7 kJ/mol (42%), which missed. In that order CCSD(T), which lacks that Ti case, is off by 6%, 16%, elevenfold, eightfold and 21%. Four more cases have no calculated rate. Nearly all the rates are of silanes and germanes, and none is of Mo, W, Ru, Rh or Ir, nor of an exchange between centres, a silylation, an addition to an oxo or a transfer of O.", "In 47 random cases with a rate, most of them small, a separate search from other random starts gave one over ten times higher in 1 (2%), by 300,000 times, and over ten times lower in 2.", "DFT refines only the potential's lowest saddle for a stage, unless that fails. "], "molecules": {"ZrCl4": {"spin": "singlet", "reacting_bonds": ["Zr–Cl 2.31 Å, order 1.12"], "charges_e": ["Zr +0.63"], "dipole_D": 0.01, "symmetry_number": 12}, "SiHCl3": {"spin": "singlet", "reacting_bonds": ["H–Si 1.47 Å, order 0.94"], "dipole_D": 0.83, "symmetry_number": 3}, "Zr(SiCl3)Cl3": {"spin": "singlet", "reacting_bonds": ["Zr–Si 2.64 Å, order 0.79"], "charges_e": ["Zr +0.50"], "dipole_D": 1.26, "symmetry_number": 1}, "HCl": {"spin": "singlet", "reacting_bonds": ["H–Cl 1.28 Å, order 0.99"], "dipole_D": 1.26, "symmetry_number": 1}}, "reaction_enthalpy_at_298_K_kJ_mol": {"ωB97M-V": 188.3, "PW6B95-D3(BJ)": 180.6, "PBE0-D3(BJ)": 179.5, "r²SCAN-D4": 192.3, "CCSD(T)": 190.2, "range": "12.8 kJ/mol, 7% of their mean size", "signs": "agree"}, "of_which_zero_point_kJ_mol": -7.2, "reaction_entropy_at_298_K_J_mol_K": -2.0, "ωB97M-V_reaction_free_energy_at_1_bar_kJ_mol": {"100 °C": 189.9, "200 °C": 191.1, "300 °C": 192.4, "400 °C": 193.7}, "paths": [{"whole_spin": "singlet", "tries": 192, "path": "The lowest found. A lower one may exist.", "stages": [{"saddle_between": "the reactants' complex and the products' complex, by descents in DFT", "imaginary_mode_cm-1": "432i", "enthalpy_over_the_free_reactants_at_298_K_kJ_mol": {"ωB97M-V": 195.3, "PW6B95-D3(BJ)": 180.1, "PBE0-D3(BJ)": 174.1, "r²SCAN-D4": 181.5, "CCSD(T)": 196.4, "range": "22.3 kJ/mol, 12% of their mean size", "signs": "agree"}, "of_which_zero_point_kJ_mol": -5.6, "entropy_at_298_K_J_mol_K": -158.8, "parting": ["Zr–Cl 2.64 Å, order 0.50", "H–Si 1.97 Å, order 0.23"], "forming": ["Zr–Si 2.80 Å, order 0.52", "H–Cl 1.43 Å, order 0.59"], "other_bonds_between_the_two": ["Zr–Cl 2.77 Å, order 0.35"], "charge_on_the_first_reactants_atoms_e": -0.07, "structure_Å": "Zr 0.00 0.00 0.00; Cl 2.07 0.96 0.38; Cl -0.71 -1.14 1.90; Cl -1.05 2.28 0.80; Cl 0.66 -1.60 -1.55; Cl -2.70 2.60 -2.46; Si -1.42 1.03 -2.19; H -0.82 2.02 -0.59; Cl -1.03 0.28 -4.03; Cl -2.52 -0.40 -1.07"}], "lowest_complexes_found": [{"what": "the products' complex", "enthalpy_over_the_free_reactants_at_298_K_kJ_mol": {"ωB97M-V": 156.6, "PW6B95-D3(BJ)": 148.7, "PBE0-D3(BJ)": 149.0, "r²SCAN-D4": 163.1, "range": "14.4 kJ/mol, 9% of their mean size", "signs": "agree"}, "entropy_at_298_K_J_mol_K": -140.0, "parting": ["Zr–Cl 2.81 Å, order 0.34", "H–Si 2.85 Å, order 0.00"], "forming": ["Zr–Si 2.67 Å, order 0.74", "H–Cl 1.30 Å, order 0.89"], "other_bonds_between_the_two": ["Zr–Cl 2.74 Å, order 0.39"], "charge_on_the_first_reactants_atoms_e": -0.06}]}], "rates": {"°C": [100, 200, 300, 400], "log10_rate_constant_cm3_per_molecule_and_s": {"ωB97M-V": [-42.1, -36.2, -32.4, -29.7], "PW6B95-D3(BJ)": [-40.0, -34.6, -31.0, -28.5], "PBE0-D3(BJ)": [-39.2, -33.9, -30.5, -28.0], "r²SCAN-D4": [-40.2, -34.8, -31.2, -28.6], "CCSD(T)": [-42.3, -36.4, -32.5, -29.8], "range": [3.1, 2.5, 2.0, 1.8]}, "ωB97M-V_log10_chance_per_collision": [-32.5, -26.7, -22.9, -20.2], "ωB97M-V_limited_at_300_°C_by": "a saddle", "ωB97M-V_tunnelling_factor_at_the_highest_saddle": [1.1, 1.1, 1.0, 1.0]}, "notes_on_the_results": {"doubts": ["In the product an atom bridges the metal and a Si (Si–Cl 2.18 Å, order 0.85), which its formula doesn't show."]}, "run_times": ["search over shapes, conformers and spins, with the learned potential OrbMol-v2, 4 runs (2 to 8 atoms): 10 to 23 s each on 4 vCPUs (AMD EPYC, Intel Xeon).", "ωB97X-D3(BJ) relaxations and vibrations, and single points in four functionals, in PySCF, 2 runs (5 atoms): 83 to 164 s each on 8 vCPUs (AMD EPYC, Intel Xeon).", "ωB97X-D3(BJ) relaxations and vibrations, and single points in four functionals, in PySCF (8 atoms): 809 s on 16 vCPUs (AMD EPYC).", "ωB97X-D3(BJ) relaxations and vibrations, and single points in four functionals, in PySCF (2 atoms): 8 s on 4 vCPUs (AMD EPYC).", "search for a reaction's path, with the learned potential OrbMol-v2, 2 runs (10 atoms): 176 to 286 s each on 16 vCPUs (AMD EPYC, Intel Xeon).", "ωB97X-D3(BJ) saddle search and vibrations, and single points in four functionals, in PySCF (10 atoms): 2,466 s on 16 vCPUs (AMD EPYC).", "ωB97X-D3(BJ) relaxation of a complex, its vibrations, and single points in four functionals, in PySCF (10 atoms): 1,036 s on 16 vCPUs (AMD EPYC).", "CCSD(T) in a triple-zeta basis, and MP2 in that and a quadruple-zeta one, in PySCF (10 atoms): 3,765 s on 32 vCPUs (AMD EPYC).", "CCSD(T) in a triple-zeta basis, and MP2 in that and a quadruple-zeta one, in PySCF (5 atoms): 273 s on 8 vCPUs (AMD EPYC).", "CCSD(T) in a triple-zeta basis, and MP2 in that and a quadruple-zeta one, in PySCF, 2 runs (2 to 5 atoms): 4 to 143 s each on 4 vCPUs (AMD EPYC).", "CCSD(T) in a triple-zeta basis, and MP2 in that and a quadruple-zeta one, in PySCF (8 atoms): 2,451 s on 16 vCPUs (AMD EPYC)."]}